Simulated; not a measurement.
{"material": "amorphous Si₅₂La₄₈ oxide", "family": "silicate, aluminate and oxynitride glasses", "design": {"Al": 0, "Mg": 0, "Sr": 0, "La": 48, "Y": 0, "Sc": 0, "Ta": 0, "Ti": 0, "nitrogen": 0}, "nominal_atomic_percent": {"Si": 18.84, "La": 17.39, "O": 63.77}, "method": "One small cell of this glass, which a learned potential quenched from the melt. r²SCAN in the DFT code relaxed the atoms without spin, in a cell whose volume the potential had set, and HSE06 was run on the result. A gap lies between a cell's highest filled and lowest empty levels at Γ, so tail and defect states count. The formation energy is from the elements' crystals and O₂ and N₂ molecules, with no correction. The quench is many orders of magnitude faster than any real melt's, and the glass has no hydrogen or pores, so a deposited film may be denser or lighter. This composition may crystallise or unmix when it is really melted.", "check_against_measurements": "None of these values has been checked against measurements.", "atoms_in_the_cell": {"La": 14, "O": 51, "Si": 15}, "shows_crystalline_order": false, "formation_energy_ev_per_atom": -3.357, "r2scan_gap_ev": 4.472, "hse06_gap_ev": 5.881, "relaxation": {"converged": true, "steps": 7, "energy_change_ev": -0.124, "largest_force_left_ev_per_angstrom": 0.018}, "structure_from_the_learned_potential": {"cubic_cell_side_angstrom": 10.568, "positions_angstrom": {"La": [[7.628, 7.181, 5.117], [9.293, 9.498, 2.172], [4.989, 10.046, 10.359], [8.318, 1.622, 5.642], [5.046, 3.204, 8.666], [1.659, 7.091, 1.562], [7.891, 5.29, 0.895], [0.621, 3.893, 6.596], [4.926, 10.076, 6.57], [1.301, 2.978, 0.375], [8.183, 1.55, 9.929], [5.522, 2.454, 2.199], [0.431, 7.526, 7.965], [3.609, 6.078, 5.379]], "O": [[8.534, 5.665, 3.138], [0.093, 1.724, 5.765], [10.484, 5.238, 4.851], [1.949, 1.373, 3.993], [6.437, 7.61, 9.631], [5.663, 6.278, 4.11], [3.115, 3.033, 2.31], [2.376, 3.932, 4.844], [8.515, 0.937, 3.321], [4.87, 4.16, 6.319], [8.915, 0.565, 7.855], [7.368, 8.759, 3.335], [9.633, 5.682, 8.103], [1.834, 7.728, 5.643], [5.859, 1.891, 10.427], [6.558, 10.285, 8.482], [0.441, 9.167, 0.574], [7.744, 9.756, 0.21], [2.112, 0.876, 0.434], [3.432, 6.285, 2.871], [1.418, 2.191, 8.394], [4.369, 8.62, 8.367], [9.843, 7.937, 5.902], [3.81, 0.936, 8.47], [5.669, 5.224, 1.646], [0.224, 7.877, 3.324], [7.801, 2.909, 1.589], [5.572, 10.546, 2.194], [0.528, 9.916, 4.724], [9.733, 3.235, 3.382], [2.257, 0.398, 6.495], [4.983, 9.147, 4.449], [2.971, 8.964, 0.436], [3.029, 4.105, 9.672], [5.905, 7.131, 6.901], [9.539, 3.648, 9.822], [4.446, 6.024, 8.881], [7.237, 4.442, 9.103], [1.818, 6.493, 9.827], [5.328, 7.917, 2.028], [0.316, 5.096, 2.011], [8.776, 7.386, 0.36], [7.491, 9.655, 6.162], [2.225, 5.579, 7.484], [1.56, 10.049, 8.885], [9.891, 1.483, 1.197], [8.834, 3.394, 7.218], [4.294, 2.209, 4.494], [5.885, 1.806, 6.599], [6.668, 3.062, 4.428], [8.608, 8.581, 8.506]], "Si": [[5.045, 6.385, 2.603], [5.442, 2.916, 5.469], [7.889, 8.33, 9.993], [0.506, 8.263, 4.881], [9.017, 2.164, 2.4], [1.201, 0.7, 5.254], [1.747, 9.944, 0.007], [2.214, 0.831, 8.128], [5.797, 9.168, 3.049], [2.858, 5.573, 9.0], [2.831, 2.74, 3.871], [5.338, 7.327, 8.396], [9.964, 4.903, 3.374], [8.775, 4.361, 8.524], [7.921, 9.88, 7.691]]}}, "structure_relaxed_by_dft": {"cubic_cell_side_angstrom": 10.568, "positions_angstrom": {"La": [[7.585, 7.191, 5.138], [9.285, 9.531, 2.162], [4.988, 10.075, 10.366], [8.335, 1.608, 5.64], [5.05, 3.225, 8.661], [1.673, 7.114, 1.569], [7.916, 5.316, 0.946], [0.635, 3.904, 6.602], [4.889, 10.117, 6.534], [1.288, 2.964, 0.376], [8.191, 1.611, 9.898], [5.549, 2.434, 2.233], [0.436, 7.543, 7.942], [3.588, 6.039, 5.362]], "O": [[8.561, 5.682, 3.178], [0.105, 1.777, 5.742], [0.007, 5.242, 4.827], [1.988, 1.315, 4.015], [6.399, 7.655, 9.635], [5.642, 6.223, 4.118], [3.151, 2.999, 2.354], [2.413, 3.872, 4.883], [8.493, 0.962, 3.304], [4.878, 4.152, 6.328], [8.882, 0.565, 7.864], [7.375, 8.733, 3.322], [9.621, 5.685, 8.082], [1.806, 7.772, 5.661], [5.829, 1.881, 10.432], [6.505, 10.28, 8.454], [0.453, 9.187, 0.601], [7.748, 9.765, 0.186], [2.13, 0.877, 0.409], [3.423, 6.242, 2.868], [1.365, 2.161, 8.425], [4.311, 8.625, 8.33], [9.81, 7.912, 5.882], [3.787, 0.955, 8.474], [5.672, 5.182, 1.655], [0.23, 7.907, 3.321], [7.811, 2.925, 1.566], [5.588, 10.511, 2.187], [0.438, 9.936, 4.77], [9.761, 3.251, 3.343], [2.218, 0.389, 6.523], [5.009, 9.115, 4.453], [2.988, 8.973, 0.442], [3.003, 4.127, 9.646], [5.933, 7.131, 6.928], [9.63, 3.668, 9.803], [4.449, 6.033, 8.874], [7.278, 4.332, 9.136], [1.825, 6.538, 9.816], [5.323, 7.872, 2.034], [0.296, 5.129, 1.974], [8.77, 7.385, 0.301], [7.467, 9.703, 6.129], [2.22, 5.619, 7.484], [1.561, 10.011, 8.893], [9.887, 1.48, 1.193], [8.847, 3.374, 7.222], [4.344, 2.17, 4.526], [5.936, 1.827, 6.631], [6.697, 3.063, 4.45], [8.565, 8.582, 8.459]], "Si": [[5.037, 6.337, 2.606], [5.479, 2.916, 5.492], [7.877, 8.345, 9.958], [0.478, 8.273, 4.883], [9.014, 2.184, 2.386], [1.182, 0.703, 5.274], [1.757, 9.933, 0.009], [2.189, 0.819, 8.159], [5.795, 9.133, 3.04], [2.851, 5.603, 8.998], [2.871, 2.684, 3.907], [5.308, 7.361, 8.39], [10.001, 4.923, 3.368], [8.807, 4.343, 8.527], [7.875, 9.895, 7.676]]}}, "run_times": ["a learned potential's quench at 7 K/ps in LAMMPS, 4 melts to a run, 4 runs (400 to 403 atoms): 2,447 to 3,189 s each on 4 vCPUs (AMD EPYC).", "a learned potential's quench of 6 small cells in LAMMPS (80 atoms): 154 s on 4 vCPUs (AMD EPYC).", "r²SCAN relaxation, 6 runs (80 atoms): 34 to 130 s each on 16 vCPUs (Intel Xeon).", "r²SCAN single point, 6 runs (80 atoms): 6 to 15 s each on 16 vCPUs (AMD EPYC, Intel Xeon).", "HSE06 single point, 6 runs (80 atoms): 22 to 50 s each on 16 vCPUs (Intel Xeon)."]}